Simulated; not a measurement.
{"reaction": "TaI5 + CH3 → TaI4 + CH3I", "what": "Abstraction in the gas: CH3 takes I from Ta.", "about": "One reaction of two uncharged molecules in the gas. The first is a precursor for atomic layer or chemical vapour deposition, a fragment of one or the product of its earlier exchanges, and the other a co-reactant, etchant, by-product or radical that it may meet. Such reactions run where doses overlap, and are only analogues of those on a surface. The reaction was listed by rule, so the same pair may react faster in another way, and its molecules may never have been made. Each is taken as a monomer, though some, such as BH3 and many of Al's, dimerise. Formulas show which atoms are joined, and no multiple bonds.", "method": {"program": "PySCF 2.15.1, in Gaussian basis sets with density fitting. Elements beyond Kr have scalar-relativistic core potentials, and lighter ones no relativity.", "search": "The learned potential OrbMol-v2 searched each molecule's shapes, conformers and spins. It sought the path from random guesses with the bonds half made, and by drawing the free molecules together, and followed each saddle down on both sides. Isomers of one complex are taken to interconvert freely.", "structures": "The lowest few forms of each molecule and the lowest path's saddles were relaxed in ωB97X-D3(BJ), in def2-TZVP with def2-SVP on C and H. So were that path's intermediates, and the reactants' complex and the deepest one where the potential binds them by over 34 kJ/mol, in one whole spin. That functional also gave the harmonic vibrations (by finite differences), the dipoles, the Mayer bond orders and the Hirshfeld charges, whose free atoms are spherical, spin-restricted Hartree–Fock ones.", "energies": "Single points on those structures in def2-TZVPD, with no counterpoise correction. ωB97M-V is the main method, and each molecule has the spin that is lowest in it. Open shells are unrestricted, and so is a singlet saddle, pair's complex or molecule with a partly filled d shell, where ωB97X-D3(BJ) finds that lower. Those states were tested for stability only in that functional, from which the others start. The d⁰ molecules of Cr, Ru and Os were tested too, unless a doubt says otherwise, but are taken as open shells only where all four functionals prefer that by 8 kJ/mol or more, since exact exchange favours it. Other singlet molecules are restricted and untested. r²SCAN has no exact exchange, and usually puts barriers too low. Spin–orbit coupling is left out, but for the levels of free O, OH and halogen atoms, which are from separate first-order PBE0 runs in our DFT code.", "CCSD(T)": "On restricted Hartree–Fock orbitals with a frozen core, in def2-TZVPP, plus MP2's change on going to def2-QZVPP. It isn't extrapolated to a complete basis. Transition metals' outer s and p shells, and the d shells of Ga to Br and In to I, are correlated in these valence bases with no counterpoise correction, which overbinds their saddles and complexes (by up to 26 kJ/mol, or 39%, in a few tests in MP2).", "thermal_terms": "Ideal gases at 1 bar, of rigid rotors with unscaled harmonic vibrations, each in one conformer. The entropy of modes under about 100 cm⁻¹ is damped by Grimme's formula. All the methods share these terms.", "rates": "Transition-state theory from the free reactants over each saddle, with Eckart's tunnelling. That is in series with their meeting, as hard spheres 5 Å across, and with the products' parting, by detailed balance with such a meeting (or for a single product, with its falling apart at kT/h). They're forward rates, in the limit of high pressure, with any complex in a steady state. An error of 10 kJ/mol changes one eightfold at 300 °C. The shared entropies' error can be tenfold too, and isn't in the spread."}, "known_errors": ["Against measurements on small molecules, ωB97M-V missed three of our five marks. Its reaction enthalpies are off by 7 kJ/mol on average (8%) in 27 cases with no transition metal, which passed, and by 20 (24%) in 14 with one, which missed. Its 16 rates of abstraction are off threefold on average, which passed. Its 12 other rates are off twentyfold, and their changes between like cases by 106%, which missed. The worst are its only two of transition metals: Ti(NMe2)4 with NH3 is ten million times too slow, for no known reason, and Fe(CO)4 with H2, which changes spin, 20,000 times too fast. Its 20 activation energies are off by 7 kJ/mol (42%), which missed. In that order CCSD(T), which lacks that Ti case, is off by 6%, 16%, elevenfold, eightfold and 21%. Four more cases have no calculated rate. Nearly all the rates are of silanes and germanes, and none is of Mo, W, Ru, Rh or Ir, nor of an exchange between centres, a silylation, an addition to an oxo or a transfer of O.", "In 47 random cases with a rate, most of them small, a separate search from other random starts gave one over ten times higher in 1 (2%), by 300,000 times, and over ten times lower in 2.", "DFT refines only the potential's lowest saddle for a stage, unless that fails. "], "molecules": {"TaI5": {"spin": "singlet", "reacting_bonds": ["Ta–I 2.61 Å, order 1.26"], "charges_e": ["Ta +0.34"], "dipole_D": 0.01, "symmetry_number": 6}, "CH3": {"spin": "doublet", "dipole_D": 0.0, "symmetry_number": 6}, "TaI4": {"spin": "doublet", "charges_e": ["Ta +0.28"], "dipole_D": 0.01, "symmetry_number": 12}, "CH3I": {"spin": "singlet", "reacting_bonds": ["C–I 2.12 Å, order 1.05"], "charges_e": ["C -0.12"], "dipole_D": 1.64, "symmetry_number": 3}}, "reaction_enthalpy_at_298_K_kJ_mol": {"ωB97M-V": -80.3, "PW6B95-D3(BJ)": -50.9, "PBE0-D3(BJ)": -53.9, "r²SCAN-D4": -39.4, "CCSD(T)": -50.5, "range": "40.9 kJ/mol, 74% of their mean size", "signs": "agree"}, "of_which_zero_point_kJ_mol": 16.9, "reaction_entropy_at_298_K_J_mol_K": 16.4, "ωB97M-V_reaction_free_energy_at_1_bar_kJ_mol": {"100 °C": -86.6, "200 °C": -88.0, "300 °C": -89.3, "400 °C": -90.4}, "paths": [{"whole_spin": "doublet", "tries": 264, "path": "The lowest found. A lower one may exist.", "stages": [{"saddle_between": "the reactants' complex and the products' complex, by descents in DFT", "imaginary_mode_cm-1": "266i", "enthalpy_over_the_free_reactants_at_298_K_kJ_mol": {"ωB97M-V": 8.2, "PW6B95-D3(BJ)": -3.3, "PBE0-D3(BJ)": -3.9, "r²SCAN-D4": -2.2, "range": "12.1 kJ/mol, of values near zero", "signs": "differ"}, "of_which_zero_point_kJ_mol": 8.0, "entropy_at_298_K_J_mol_K": -121.5, "parting": ["Ta–I 2.63 Å, order 1.22"], "forming": ["C–I 2.81 Å, order 0.25"], "charge_on_the_first_reactants_atoms_e": -0.01, "spin_on_them": 0.26, "structure_Å": "Ta 0.00 0.00 0.00; I 1.15 0.89 2.22; I -1.01 -0.79 -2.30; I -1.85 -1.25 1.33; I -0.50 2.48 -0.70; I 2.19 -1.33 -0.56; C -3.22 -2.50 -1.95; H -2.72 -3.28 -1.37; H -3.39 -2.68 -3.01; H -3.88 -1.80 -1.43"}], "lowest_complexes_found": [{"what": "the products' complex", "enthalpy_over_the_free_reactants_at_298_K_kJ_mol": {"ωB97M-V": -109.0, "PW6B95-D3(BJ)": -86.3, "PBE0-D3(BJ)": -88.3, "r²SCAN-D4": -58.0, "range": "51.0 kJ/mol, 60% of their mean size", "signs": "agree"}, "entropy_at_298_K_J_mol_K": -129.4, "parting": ["Ta–I 2.86 Å, order 0.52"], "forming": ["C–I 2.11 Å, order 1.02"], "charge_on_the_first_reactants_atoms_e": -0.07, "spin_on_them": 0.99}]}], "rates": {"°C": [100, 200, 300, 400], "log10_rate_constant_cm3_per_molecule_and_s": {"ωB97M-V": [-14.0, -13.6, -13.4, -13.2], "PW6B95-D3(BJ)": [-12.4, -12.4, -12.3, -12.3], "PBE0-D3(BJ)": [-12.3, -12.3, -12.3, -12.3], "r²SCAN-D4": [-12.6, -12.5, -12.5, -12.4], "range": [1.7, 1.3, 1.1, 0.9]}, "ωB97M-V_log10_chance_per_collision": [-4.7, -4.4, -4.2, -4.1], "ωB97M-V_limited_at_300_°C_by": "a saddle", "ωB97M-V_tunnelling_factor_at_the_highest_saddle": [1.0, 1.0, 1.0, 1.0]}, "doubts": ["An open 5d shell has strong spin–orbit coupling, which is left out, and can move these energies by tens of kJ/mol."], "run_times": ["search over shapes, conformers and spins, with the learned potential OrbMol-v2, 4 runs (4 to 6 atoms): 12 to 20 s each on 4 vCPUs (AMD EPYC).", "ωB97X-D3(BJ) relaxations and vibrations, and single points in four functionals, in PySCF (6 atoms): 1,069 s on 8 vCPUs (AMD EPYC).", "ωB97X-D3(BJ) relaxations and vibrations, and single points in four functionals, in PySCF, 2 runs (4 to 5 atoms): 17 to 64 s each on 4 vCPUs (AMD EPYC).", "ωB97X-D3(BJ) relaxations and vibrations, and single points in four functionals, in PySCF (5 atoms): 1,364 s on 16 vCPUs (AMD EPYC).", "search for a reaction's path, with the learned potential OrbMol-v2, 2 runs (10 atoms): 172 to 339 s each on 16 vCPUs (AMD EPYC).", "ωB97X-D3(BJ) saddle search and vibrations, and single points in four functionals, in PySCF (10 atoms): 4,751 s on 16 vCPUs (AMD EPYC).", "ωB97X-D3(BJ) relaxation of a complex, its vibrations, and single points in four functionals, in PySCF (10 atoms): 2,547 s on 16 vCPUs (Intel Xeon).", "CCSD(T) in a triple-zeta basis, and MP2 in that and a quadruple-zeta one, in PySCF, 2 runs (5 to 6 atoms): 3,998 to 8,432 s each on 32 vCPUs (AMD EPYC).", "CCSD(T) in a triple-zeta basis, and MP2 in that and a quadruple-zeta one, in PySCF, 2 runs (4 to 5 atoms): 11 to 54 s each on 4 vCPUs (AMD EPYC)."]}